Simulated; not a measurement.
{"reaction": "AlHF2 + H2 → AlH2F + HF", "what": "Hydrogenolysis in the gas: one H of H2 takes the place of F on Al, and that leaves with the other.", "about": "One reaction of two uncharged molecules in the gas. The first is a precursor for atomic layer or chemical vapour deposition, a fragment of one or the product of its earlier exchanges, and the other a co-reactant, etchant, by-product or radical that it may meet. Such reactions run where doses overlap, and are only analogues of those on a surface. The reaction was listed by rule, so the same pair may react faster in another way, and its molecules may never have been made. Each is taken as a monomer, though some, such as BH3 and many of Al's, dimerise. Formulas show which atoms are joined, and no multiple bonds.", "method": {"program": "PySCF 2.15.1, in Gaussian basis sets with density fitting. Elements beyond Kr have scalar-relativistic core potentials, and lighter ones no relativity.", "search": "The learned potential OrbMol-v2 searched each molecule's shapes, conformers and spins. It sought the path from random guesses with the bonds half made, and by drawing the free molecules together, and followed each saddle down on both sides. Isomers of one complex are taken to interconvert freely.", "structures": "The lowest few forms of each molecule and the lowest path's saddles were relaxed in ωB97X-D3(BJ), in def2-TZVP with def2-SVP on C and H. So were that path's intermediates, and the reactants' complex and the deepest one where the potential binds them by over 34 kJ/mol, in one whole spin. That functional also gave the harmonic vibrations (by finite differences), the dipoles, the Mayer bond orders and the Hirshfeld charges, whose free atoms are spherical, spin-restricted Hartree–Fock ones.", "energies": "Single points on those structures in def2-TZVPD, with no counterpoise correction. ωB97M-V is the main method, and each molecule has the spin that is lowest in it. Open shells are unrestricted, and so is a singlet saddle, pair's complex or molecule with a partly filled d shell, where ωB97X-D3(BJ) finds that lower. Those states were tested for stability only in that functional, from which the others start. The d⁰ molecules of Cr, Ru and Os were tested too, unless a doubt says otherwise, but are taken as open shells only where all four functionals prefer that by 8 kJ/mol or more, since exact exchange favours it. Other singlet molecules are restricted and untested. r²SCAN has no exact exchange, and usually puts barriers too low. Spin–orbit coupling is left out, but for the levels of free O, OH and halogen atoms, which are from separate first-order PBE0 runs in our DFT code.", "CCSD(T)": "On restricted Hartree–Fock orbitals with a frozen core, in def2-TZVPP, plus MP2's change on going to def2-QZVPP. It isn't extrapolated to a complete basis. Transition metals' outer s and p shells, and the d shells of Ga to Br and In to I, are correlated in these valence bases with no counterpoise correction, which overbinds their saddles and complexes (by up to 26 kJ/mol, or 39%, in a few tests in MP2).", "thermal_terms": "Ideal gases at 1 bar, of rigid rotors with unscaled harmonic vibrations, each in one conformer. The entropy of modes under about 100 cm⁻¹ is damped by Grimme's formula. All the methods share these terms.", "rates": "Transition-state theory from the free reactants over each saddle, with Eckart's tunnelling. That is in series with their meeting, as hard spheres 5 Å across, and with the products' parting, by detailed balance with such a meeting (or for a single product, with its falling apart at kT/h). They're forward rates, in the limit of high pressure, with any complex in a steady state. An error of 10 kJ/mol changes one eightfold at 300 °C. The shared entropies' error can be tenfold too, and isn't in the spread."}, "known_errors": ["Against measurements on small molecules, ωB97M-V missed three of our five marks. Its reaction enthalpies are off by 7 kJ/mol on average (8%) in 27 cases with no transition metal, which passed, and by 20 (24%) in 14 with one, which missed. Its 16 rates of abstraction are off threefold on average, which passed. Its 12 other rates are off twentyfold, and their changes between like cases by 106%, which missed. The worst are its only two of transition metals: Ti(NMe2)4 with NH3 is ten million times too slow, for no known reason, and Fe(CO)4 with H2, which changes spin, 20,000 times too fast. Its 20 activation energies are off by 7 kJ/mol (42%), which missed. In that order CCSD(T), which lacks that Ti case, is off by 6%, 16%, elevenfold, eightfold and 21%. Four more cases have no calculated rate. Nearly all the rates are of silanes and germanes, and none is of Mo, W, Ru, Rh or Ir, nor of an exchange between centres, a silylation, an addition to an oxo or a transfer of O.", "In 47 random cases with a rate, most of them small, a separate search from other random starts gave one over ten times higher in 1 (2%), by 300,000 times, and over ten times lower in 2.", "DFT refines only the potential's lowest saddle for a stage, unless that fails. "], "molecules": {"AlHF2": {"spin": "singlet", "reacting_bonds": ["Al–F 1.65 Å, order 1.11"], "charges_e": ["Al +0.72"], "dipole_D": 1.37, "symmetry_number": 2}, "H2": {"spin": "singlet", "reacting_bonds": ["H–H 0.76 Å, order 1.00"], "dipole_D": 0.0, "symmetry_number": 2}, "AlH2F": {"spin": "singlet", "reacting_bonds": ["Al–H 1.58 Å, order 0.96"], "charges_e": ["Al +0.61"], "dipole_D": 1.37, "symmetry_number": 2}, "HF": {"spin": "singlet", "reacting_bonds": ["H–F 0.93 Å, order 0.97"], "dipole_D": 1.9, "symmetry_number": 1}}, "reaction_enthalpy_at_298_K_kJ_mol": {"ωB97M-V": 173.1, "PW6B95-D3(BJ)": 174.4, "PBE0-D3(BJ)": 166.2, "r²SCAN-D4": 182.4, "CCSD(T)": 176.1, "range": "16.2 kJ/mol, 9% of their mean size", "signs": "agree"}, "of_which_zero_point_kJ_mol": 7.5, "reaction_entropy_at_298_K_J_mol_K": 19.5, "ωB97M-V_reaction_free_energy_at_1_bar_kJ_mol": {"100 °C": 165.9, "200 °C": 164.2, "300 °C": 162.6, "400 °C": 161.1}, "paths": [{"whole_spin": "singlet", "tries": 64, "path": "The lowest found. A lower one may exist.", "stages": [{"no_barrier": "On the potential the free products can fall together into the reactants' complex with no barrier. ωB97X-D3(BJ) single points at 21 places on that approach, from +0 to -187 kJ/mol over those molecules in their lowest spins, show none over 4 kJ/mol, though one between two of them wouldn't show, and that functional and basis tend to bind more than ωB97M-V does."}], "lowest_complexes_found": [{"what": "the products' complex", "enthalpy_over_the_free_reactants_at_298_K_kJ_mol": {"ωB97M-V": 122.8, "PW6B95-D3(BJ)": 124.5, "PBE0-D3(BJ)": 117.1, "r²SCAN-D4": 126.4, "range": "9.3 kJ/mol, 8% of their mean size", "signs": "agree"}, "entropy_at_298_K_J_mol_K": -103.6, "parting": ["Al–F 2.07 Å, order 0.34", "H–H 3.19 Å, order 0.00"], "forming": ["Al–H 1.58 Å, order 0.96", "H–F 0.96 Å, order 0.86"], "charge_on_the_first_reactants_atoms_e": -0.07}]}], "rates": {"no_saddle": "The methods enter only by the reaction's free energy, so their agreement says nothing of the rate's error.", "°C": [100, 200, 300, 400], "log10_rate_constant_cm3_per_molecule_and_s": {"ωB97M-V": [-32.5, -27.3, -24.0, -21.6], "PW6B95-D3(BJ)": [-32.6, -27.4, -24.1, -21.7], "PBE0-D3(BJ)": [-31.5, -26.5, -23.3, -21.1], "r²SCAN-D4": [-33.8, -28.3, -24.8, -22.3], "CCSD(T)": [-32.9, -27.6, -24.2, -21.8], "range": [2.3, 1.8, 1.5, 1.2]}, "ωB97M-V_log10_chance_per_collision": [-23.6, -18.6, -15.2, -12.9], "ωB97M-V_limited_at_300_°C_by": "the products' parting, so this is only a ceiling, and the need to line up can make the real rate far lower"}, "run_times": ["search over shapes, conformers and spins, with the learned potential OrbMol-v2, 4 runs (2 to 4 atoms): 10 to 16 s each on 4 vCPUs (AMD EPYC, Intel Xeon).", "ωB97X-D3(BJ) relaxations and vibrations, and single points in four functionals, in PySCF, 4 runs (2 to 4 atoms): 8 to 39 s each on 4 vCPUs (AMD EPYC).", "search for a reaction's path, with the learned potential OrbMol-v2 (6 atoms): 107 s on 16 vCPUs (AMD EPYC).", "ωB97X-D3(BJ) single points along a path, in PySCF (6 atoms): 44 s on 4 vCPUs (AMD EPYC).", "ωB97X-D3(BJ) relaxation of a complex, its vibrations, and single points in four functionals, in PySCF (6 atoms): 79 s on 4 vCPUs (AMD EPYC).", "CCSD(T) in a triple-zeta basis, and MP2 in that and a quadruple-zeta one, in PySCF, 4 runs (2 to 4 atoms): 4 to 49 s each on 4 vCPUs (AMD EPYC)."]}